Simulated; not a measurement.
{"formula": "Gd5YN6", "space_group": "C2/m", "property": "Bader charges", "method": {"name": "r²SCAN, with Bader's analysis of the density", "program": "our DFT code", "known_error": "In our tests on over 100 crystals, our DFT code's and VASP's mean charges of an element differed by 0.01 e in the median, and by about 0.3 e at most, in perchlorates, where our DFT code's match a calculation with all the electrons."}, "notes": ["A Bader charge is not an oxidation state: in a salt it's usually smaller, and in an alloy it also counts how the atoms share the space.", "Our own script averages the atoms' charges, and gives any maximum of the density on a bond between two like atoms of a non-metal or metalloid to those atoms.", "Electrons between the atoms, as in an electride, count as an atom's unless the density has a maximum there.", "The remaining notes are on the crystal's structure and ground state.", "r²SCAN can choose the wrong magnetic order in a metal."], "caution": "The crystal's structure or ground state is in some doubt; see the notes after the results.", "values": {"mean_charges_e": {"Gd": 1.85, "Y": 1.97, "N": -1.87}, "mean_basin_volumes_Å3": {"Gd": 15.1, "Y": 13.2, "N": 15.7}}, "structure": {"cell": {"a": 6.077, "b": 10.525, "c": 6.076, "beta": 109.47}, "sites": [["Gd", "2a", 0, 0, 0], ["Gd", "4g", 0, 0.3336, 0], ["Gd", "4h", 0, 0.1667, 0.5], ["Y", "2d", 0, 0.5, 0.5], ["N", "4i", 0.2519, 0, 0.7489], ["N", "8j", 0.2485, 0.3345, 0.7488]], "relaxed_in": "r²SCAN", "starting_structure": "a guess, made by putting other elements into another crystal's structure, and relaxing or resizing it with learned potentials"}, "ground_state": {"method": "r²SCAN", "program": "our DFT code", "energy_above_hull_meV_per_atom": 2, "magnetic_order": "ferromagnetic"}, "notes_on_the_results": {"notes": ["The remaining notes are on the crystal's structure and ground state.", "The gap depends on the magnetic order: on the k-points of the final runs in r²SCAN, an order with opposed spins at +4.9 meV per Gd has a gap of about 0.4 eV, where the given order has none.", "The ground state's bands, in r²SCAN, touch or overlap only slightly, and that functional can close a real gap."]}, "run_times": {"this_property": ["Our DFT code, r²SCAN single point with Bader charges (12 atoms, 8×8×8 k-mesh, spin-polarised): 93 s on 16 vCPUs (Intel Xeon)."]}}